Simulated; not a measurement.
{"material": "Pnma MoGe₂(100) on P6₃/mmc WSe₂(0001)", "family": "metals on semiconductors and insulators", "design": {"substrate": "WSe2", "film": "MoGe2", "fit": 1}, "method": "One abrupt interface between two stoichiometric slabs in vacuum, at 0 K, with the film strained to the substrate. Indices are on the axes of each space group's standard setting. Each crystal was relaxed beforehand in r²SCAN+rVV10 in VASP. The learned potential PET-MAD ranked its faces and endings, and with D3 chose the arrangement, and but for magnetic metals and some other magnets set the film's thinning and inner displacements and each slab's far face, which DFT holds as they are. r²SCAN+rVV10 in our DFT code (PAW, 480 eV, dipole correction) relaxed up to 6 Å on each side of the interface, and the same atoms of each slab alone, for up to three pairs of endings. The values are those of the pair with the highest work of separation less the cost of its two cuts, which is the potential's less what the bare slabs gain in DFT. Band edges are those of the unstrained bulk crystals in HSE06, plus any spin–orbit shift from r²SCAN in VASP, lined up by the atoms' potentials in each slab's middle, and followed to the interface along any field there.", "check_against_measurements": {"summary": "The barriers were compared with published measurements on 249 pairs, whatever face was measured and with a pair's two barriers related by its measured gap, and were 0.45 eV off for electrons and 0.53 for holes (root mean square), with the largest misses on wide gaps. Their differences between two substrates under one metal beat predicting none, though for electrons only narrowly without the gaps of over 5 eV, but those between two metals on one substrate didn't: they were 0.44 eV off against 0.38, though 70% of those measured at 0.2 eV or more had the right sign. The works were compared with those of 62 pairs, mostly from liquid drops on ceramics or glass and then raised by 28% (the median by which the solid metals' calculated surface energies exceed their liquids' measured surface tensions), and were 0.76 J/m² too high on average, most of all on nitrides, SiC and diamond, and their differences were worse than predicting none (1.04 against 0.54 J/m²). The dipole is unchecked. Where two metals' barriers were calculated to differ by 0.65 eV or more, the measured difference was typically a third of that, so a ranking of metals is the calculation's, and may not hold in real contacts. The 25 electron barriers that were calculated at 0.6 eV or less, with 1.5 eV or more for holes, were 0.5 eV too low on average. About a fifth of the library was added after this comparison: most of its magnets, ordered alloys and semimetals, every crystal of over 24 atoms, and those with Pr, Nd or a noble gas. Eleven electron barriers with those metals, seven of them Cr's, were then 0.77 eV off, or 0.43 without Cr on BN, which was 2.2 eV too low. Three more were stopped unfinished.", "properties": {"electron barrier": {"bar": "missed, with an error in a change of substrate of 0.63 eV, against a bar of 0.40 and 1.31 for predicting no change", "least_change_taken_as_resolved": "0.65 eV"}, "hole barrier": {"bar": "missed, with an error in a change of substrate of 0.80 eV, against a bar of 0.40 and 1.71 for predicting no change", "least_change_taken_as_resolved": "0.8 eV"}}, "failed": {"a barrier's change between two metals on one substrate": "an error of 0.44 eV, against a bar of 0.40 and 0.38 for predicting no change", "work of separation": "an error in a change of 1.04 J/m², against a bar of 0.45 and 0.54 for predicting no change"}}, "known_limit": "Against measurements of liquid metals on crystals with a gap, this method's works of separation did worse than predicting no change. They are those of ideal, clean faces, and can be many times the measured ones, above all on diamond, SiC and nitrides.", "warnings": ["Nothing tests how far the two crystals would react in time, or whether this interface could be grown. Other faces, endings or oxygen contents can give very different values."], "substrate": {"formula": "WSe2", "space_group": "P6_3/mmc", "lattice_lengths_A": [3.299, 3.299, 13.083], "face": "(0001)", "cells_in_the_ending": 1, "outer_planes_before_relaxing": "Se, W at 1.7 Å", "on_the_relaxed_bare_face": "each element's outermost atom lies at a depth of 0.0 Å for Se and 1.7 Å for W", "hse06_gap_eV": 1.42, "r2scan_rvv10_gap_without_spin_orbit_coupling_eV": 1.12, "spin_orbit_coupling_included": true, "bare_ionisation_energy_eV": 5.12, "bare_electron_affinity_eV": 3.7}, "film": {"formula": "MoGe2", "space_group": "Pnma", "lattice_lengths_A": [6.334, 3.451, 8.56], "face": "(100)", "cells_in_the_ending": 1, "outer_planes_before_relaxing": "Ge, Ge at 0.5 Å, Mo₂ at 1.2 Å, Ge at 1.9 Å", "on_the_relaxed_bare_face": "each element's outermost atom lies at a depth of 0.0 Å for Ge and 1.1 Å for Mo", "note": "The lattice lengths are the unstrained crystal's, and the bare levels the strained film's.", "bare_work_function_eV": 4.91}, "fit": "2 cells of MoGe₂(100) on 6 of WSe₂(0001), with [010] along [11-20], in 56.6 Å² and 120 atoms; the film is strained by +0.1% and −4.4% in the plane and +2.1% along its normal", "values": {"electron_barrier_eV": 1.06, "hole_barrier_eV": 0.36, "work_of_separation_J_per_m2": 0.39, "shortest_distance_across_A": 3.15, "interface_dipole_eV": 0.15}, "standard_errors": {}, "definitions": {"electron_barrier_eV": "The substrate's conduction edge less the Fermi level.", "hole_barrier_eV": "The Fermi level less the substrate's valence edge.", "work_of_separation_J_per_m2": "The energy to part the interface into two relaxed slabs, with the film still strained.", "shortest_distance_across_A": "The shortest distance between an atom of the substrate and one of the film.", "interface_dipole_eV": "How far joining raises the film's levels against the substrate's, from where a common vacuum level puts them."}, "search": ["the learned potential PET-MAD, with D3's dispersion, relaxed 32 placings, and has a work of separation of 0.51 J/m² for this one", "WSe₂ ends, before relaxing and in one cell of its face, in Se, W at 1.7 Å", "MoGe₂ ends, before relaxing and in one cell of its face, in Ge, Ge at 0.5 Å, Mo₂ at 1.2 Å, Ge at 1.9 Å"], "other_endings": [], "bonding": "shortest distance across 3.15 Å (Ge–Se, the film's atom first); contacts within 1.17 times their covalent radii and 0.7 Å of both atoms' shortest: none", "structure": {"cell_A": [[3.299, 0.0, 0.0], [0.0, 17.144, 0.0], [0.0, 0.0, 51.2]], "symbols": "Se W Se Se W Se Se W Se Se W Se Se W Se Se W Se Se W Se Se W Se Se W Se Se W Se Se W Se Se W Se Se W Se Se W Se Se W Se Se W Se Se W Se Se W Se Se W Se Se W Se Se W Se Se W Se Se W Se Se W Se Ge Ge Mo Mo Ge Ge Ge Ge Mo Mo Ge Ge Ge Ge Mo Mo Ge Ge Ge Ge Mo Mo Ge Ge Ge Ge Mo Mo Ge Ge Ge Ge Mo Mo Ge Ge Ge Ge Mo Mo Ge Ge Ge Ge Mo Mo Ge Ge", "substrate_atoms": 72, "positions_from_the_learned_potential_A": [[1.66, 0.95, 6.69], [0.0, 1.9, 8.36], [1.65, 0.95, 10.02], [3.3, 1.9, 13.33], [1.65, 0.95, 15.0], [3.3, 1.9, 16.66], [1.65, 0.95, 19.87], [3.3, 1.9, 21.54], [1.65, 0.95, 23.21], [3.28, 1.91, 26.5], [1.63, 0.97, 28.17], [3.28, 1.91, 29.84], [0.01, 3.8, 6.69], [1.65, 4.76, 8.36], [0.0, 3.8, 10.02], [1.65, 4.76, 13.33], [3.3, 3.81, 15.0], [1.65, 4.76, 16.66], [3.3, 3.81, 19.87], [1.65, 4.76, 21.54], [3.3, 3.81, 23.21], [1.64, 4.77, 26.5], [3.29, 3.81, 28.16], [1.65, 4.76, 29.82], [1.66, 6.66, 6.69], [0.0, 7.61, 8.36], [1.65, 6.66, 10.02], [-0.0, 7.62, 13.33], [1.65, 6.67, 15.0], [-0.0, 7.62, 16.66], [1.65, 6.67, 19.87], [-0.0, 7.62, 21.54], [1.65, 6.67, 23.21], [0.0, 7.63, 26.5], [1.65, 6.67, 28.16], [0.0, 7.62, 29.81], [0.01, 9.52, 6.69], [1.65, 10.47, 8.36], [0.0, 9.52, 10.02], [1.65, 10.48, 13.33], [3.3, 9.52, 15.0], [1.65, 10.48, 16.66], [3.3, 9.52, 19.87], [1.65, 10.48, 21.54], [3.3, 9.52, 23.21], [1.64, 10.48, 26.51], [3.29, 9.54, 28.18], [1.65, 10.48, 29.85], [1.66, 12.37, 6.69], [0.0, 13.33, 8.36], [1.65, 12.37, 10.02], [-0.0, 13.33, 13.33], [1.65, 12.38, 15.0], [-0.0, 13.33, 16.66], [1.65, 12.38, 19.87], [-0.0, 13.33, 21.54], [1.65, 12.38, 23.21], [3.28, 13.33, 26.5], [1.63, 12.38, 28.17], [3.28, 13.34, 29.83], [0.01, 15.23, 6.69], [1.65, 16.18, 8.36], [0.0, 15.23, 10.02], [1.65, 16.19, 13.33], [3.3, 15.24, 15.0], [1.65, 16.19, 16.66], [3.3, 15.24, 19.87], [1.65, 16.19, 21.54], [3.3, 15.24, 23.21], [1.63, 16.2, 26.5], [3.28, 15.24, 28.16], [1.62, 16.2, 29.81], [0.88, 1.65, 44.51], [0.88, 5.39, 44.22], [0.88, 7.79, 43.29], [2.53, 3.53, 43.39], [2.53, 1.09, 42.67], [2.53, 6.08, 42.22], [0.88, 3.87, 41.44], [0.88, 8.88, 40.94], [0.88, 6.44, 40.17], [2.53, 2.16, 40.2], [2.53, 4.6, 39.45], [2.53, 8.13, 39.0], [0.88, 1.85, 38.21], [0.88, 5.37, 37.74], [0.88, 7.82, 37.0], [2.53, 3.53, 37.01], [2.54, 1.09, 36.25], [2.53, 6.1, 35.79], [0.89, 3.87, 34.94], [0.87, 8.89, 34.53], [0.88, 6.44, 33.83], [2.55, 2.16, 33.86], [2.54, 4.6, 32.97], [2.51, 8.24, 32.74], [0.88, 10.22, 44.51], [0.88, 13.96, 44.22], [0.88, 16.36, 43.29], [2.53, 12.1, 43.39], [2.53, 9.66, 42.67], [2.53, 14.66, 42.22], [0.88, 12.44, 41.44], [0.88, 0.31, 40.94], [0.88, 15.01, 40.17], [2.53, 10.73, 40.2], [2.53, 13.17, 39.45], [2.53, 16.7, 39.0], [0.88, 10.42, 38.21], [0.88, 13.94, 37.74], [0.89, 16.39, 37.0], [2.53, 12.1, 37.01], [2.53, 9.66, 36.26], [2.53, 14.67, 35.78], [0.87, 12.44, 34.94], [0.9, 0.32, 34.53], [0.88, 15.01, 33.83], [2.52, 10.73, 33.86], [2.51, 13.17, 32.96], [2.56, 16.81, 32.74]], "relaxed_positions_A": [[1.66, 0.95, 6.69], [0.0, 1.9, 8.36], [1.65, 0.95, 10.02], [3.3, 1.9, 13.33], [1.65, 0.95, 15.0], [3.3, 1.9, 16.66], [1.65, 0.95, 19.87], [3.3, 1.9, 21.54], [1.65, 0.95, 23.21], [3.31, 1.92, 26.44], [1.66, 0.98, 28.1], [3.31, 1.93, 29.78], [0.01, 3.8, 6.69], [1.65, 4.76, 8.36], [0.0, 3.8, 10.02], [1.65, 4.76, 13.33], [3.3, 3.81, 15.0], [1.65, 4.76, 16.66], [3.3, 3.81, 19.87], [1.65, 4.76, 21.54], [3.3, 3.81, 23.21], [1.65, 4.78, 26.43], [3.3, 3.83, 28.1], [1.65, 4.78, 29.76], [1.66, 6.66, 6.69], [0.0, 7.61, 8.36], [1.65, 6.66, 10.02], [0.0, 7.62, 13.33], [1.65, 6.67, 15.0], [0.0, 7.62, 16.66], [1.65, 6.67, 19.87], [0.0, 7.62, 21.54], [1.65, 6.67, 23.21], [-0.0, 7.64, 26.43], [1.65, 6.68, 28.09], [-0.01, 7.64, 29.76], [0.01, 9.52, 6.69], [1.65, 10.47, 8.36], [0.0, 9.52, 10.02], [1.65, 10.48, 13.33], [3.3, 9.52, 15.0], [1.65, 10.48, 16.66], [3.3, 9.52, 19.87], [1.65, 10.48, 21.54], [3.3, 9.52, 23.21], [1.64, 10.5, 26.44], [3.29, 9.55, 28.1], [1.64, 10.5, 29.78], [1.66, 12.37, 6.69], [0.0, 13.33, 8.36], [1.65, 12.37, 10.02], [0.0, 13.33, 13.33], [1.65, 12.38, 15.0], [0.0, 13.33, 16.66], [1.65, 12.38, 19.87], [0.0, 13.33, 21.54], [1.65, 12.38, 23.21], [3.29, 13.35, 26.44], [1.64, 12.4, 28.1], [3.29, 13.36, 29.77], [0.01, 15.23, 6.69], [1.65, 16.18, 8.36], [0.0, 15.23, 10.02], [1.65, 16.19, 13.33], [3.3, 15.24, 15.0], [1.65, 16.19, 16.66], [3.3, 15.24, 19.87], [1.65, 16.19, 21.54], [3.3, 15.24, 23.21], [1.65, 16.21, 26.43], [3.3, 15.26, 28.09], [1.65, 16.21, 29.76], [0.88, 1.64, 44.58], [0.88, 5.38, 44.3], [0.88, 7.78, 43.37], [2.53, 3.52, 43.47], [2.53, 1.08, 42.75], [2.53, 6.07, 42.3], [0.88, 3.86, 41.52], [0.88, 8.87, 41.02], [0.88, 6.43, 40.25], [2.53, 2.15, 40.28], [2.53, 4.59, 39.53], [2.53, 8.12, 39.08], [0.88, 1.83, 38.29], [0.88, 5.35, 37.79], [0.88, 7.79, 37.06], [2.53, 3.51, 37.07], [2.54, 1.08, 36.33], [2.53, 6.08, 35.85], [0.89, 3.88, 35.01], [0.87, 8.88, 34.59], [0.89, 6.42, 33.89], [2.54, 2.15, 33.91], [2.56, 4.56, 32.98], [2.51, 8.23, 32.75], [0.88, 10.21, 44.58], [0.88, 13.95, 44.3], [0.88, 16.35, 43.37], [2.53, 12.09, 43.47], [2.53, 9.65, 42.75], [2.53, 14.65, 42.3], [0.88, 12.43, 41.52], [0.88, 0.3, 41.02], [0.88, 15.0, 40.25], [2.53, 10.72, 40.28], [2.53, 13.16, 39.53], [2.53, 16.69, 39.08], [0.88, 10.41, 38.29], [0.88, 13.92, 37.79], [0.88, 16.37, 37.06], [2.53, 12.09, 37.07], [2.53, 9.65, 36.33], [2.53, 14.65, 35.85], [0.88, 12.45, 35.01], [0.89, 0.31, 34.59], [0.87, 14.99, 33.89], [2.52, 10.72, 33.91], [2.5, 13.13, 32.98], [2.55, 16.8, 32.75]], "largest_force_eV_per_A": 0.021}, "run_times": ["structure search with the learned potential PET-MAD and D3 (120 atoms): 162 s on 16 vCPUs (AMD EPYC).", "r²SCAN+rVV10 potentials and edges of a bulk crystal in our DFT code (6 atoms): 6 s on 16 vCPUs (AMD EPYC).", "HSE06 band edges of a bulk crystal in our DFT code (6 atoms): 15 s on 16 vCPUs (AMD EPYC).", "r²SCAN+rVV10 relaxation of a slab in our DFT code, 3 runs (48 to 120 atoms): 77 to 656 s each on 16 vCPUs (AMD EPYC).", "r²SCAN+rVV10 single point of a slab in our DFT code, 3 runs (48 to 120 atoms): 40 to 292 s each on 16 vCPUs (AMD EPYC)."]}